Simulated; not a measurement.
{"reaction": "Ga(C2H5)2(OH) + H2O → Ga(C2H5)(OH)2 + C2H6", "what": "Protolysis in the gas: the OH of H2O takes the place of C2H5 on Ga, and that leaves with its H.", "about": "One reaction of two uncharged molecules in the gas. The first is a precursor for atomic layer or chemical vapour deposition, a fragment of one or the product of its earlier exchanges, and the other a co-reactant, etchant, by-product or radical that it may meet. Such reactions run where doses overlap, and are only analogues of those on a surface. The reaction was listed by rule, so the same pair may react faster in another way, and its molecules may never have been made. Each is taken as a monomer, though some, such as BH3 and many of Al's, dimerise. Formulas show which atoms are joined, and no multiple bonds.", "method": {"program": "PySCF 2.15.1, in Gaussian basis sets with density fitting. Elements beyond Kr have scalar-relativistic core potentials, and lighter ones no relativity.", "search": "The learned potential OrbMol-v2 searched each molecule's shapes, conformers and spins. It sought the path from random guesses with the bonds half made, and by drawing the free molecules together, and followed each saddle down on both sides. Isomers of one complex are taken to interconvert freely.", "structures": "The lowest few forms of each molecule and the lowest path's saddles were relaxed in ωB97X-D3(BJ), in def2-TZVP with def2-SVP on C and H. So were that path's intermediates, and the reactants' complex and the deepest one where the potential binds them by over 34 kJ/mol, in one whole spin. That functional also gave the harmonic vibrations (by finite differences), the dipoles, the Mayer bond orders and the Hirshfeld charges, whose free atoms are spherical, spin-restricted Hartree–Fock ones.", "energies": "Single points on those structures in def2-TZVPD, with no counterpoise correction. ωB97M-V is the main method, and each molecule has the spin that is lowest in it. Open shells are unrestricted, and so is a singlet saddle, pair's complex or molecule with a partly filled d shell, where ωB97X-D3(BJ) finds that lower. Those states were tested for stability only in that functional, from which the others start. The d⁰ molecules of Cr, Ru and Os were tested too, unless a doubt says otherwise, but are taken as open shells only where all four functionals prefer that by 8 kJ/mol or more, since exact exchange favours it. Other singlet molecules are restricted and untested. r²SCAN has no exact exchange, and usually puts barriers too low. Spin–orbit coupling is left out, but for the levels of free O, OH and halogen atoms, which are from separate first-order PBE0 runs in our DFT code.", "CCSD(T)": "On restricted Hartree–Fock orbitals with a frozen core, in def2-TZVPP, plus MP2's change on going to def2-QZVPP. It isn't extrapolated to a complete basis. Transition metals' outer s and p shells, and the d shells of Ga to Br and In to I, are correlated in these valence bases with no counterpoise correction, which overbinds their saddles and complexes (by up to 26 kJ/mol, or 39%, in a few tests in MP2).", "thermal_terms": "Ideal gases at 1 bar, of rigid rotors with unscaled harmonic vibrations, each in one conformer. The entropy of modes under about 100 cm⁻¹ is damped by Grimme's formula. All the methods share these terms.", "rates": "Transition-state theory from the free reactants over each saddle, with Eckart's tunnelling. That is in series with their meeting, as hard spheres 5 Å across, and with the products' parting, by detailed balance with such a meeting (or for a single product, with its falling apart at kT/h). They're forward rates, in the limit of high pressure, with any complex in a steady state. An error of 10 kJ/mol changes one eightfold at 300 °C. The shared entropies' error can be tenfold too, and isn't in the spread."}, "known_errors": ["Against measurements on small molecules, ωB97M-V missed three of our five marks. Its reaction enthalpies are off by 7 kJ/mol on average (8%) in 27 cases with no transition metal, which passed, and by 20 (24%) in 14 with one, which missed. Its 16 rates of abstraction are off threefold on average, which passed. Its 12 other rates are off twentyfold, and their changes between like cases by 106%, which missed. The worst are its only two of transition metals: Ti(NMe2)4 with NH3 is ten million times too slow, for no known reason, and Fe(CO)4 with H2, which changes spin, 20,000 times too fast. Its 20 activation energies are off by 7 kJ/mol (42%), which missed. In that order CCSD(T), which lacks that Ti case, is off by 6%, 16%, elevenfold, eightfold and 21%. Four more cases have no calculated rate. Nearly all the rates are of silanes and germanes, and none is of Mo, W, Ru, Rh or Ir, nor of an exchange between centres, a silylation, an addition to an oxo or a transfer of O.", "In 47 random cases with a rate, most of them small, a separate search from other random starts gave one over ten times higher in 1 (2%), by 300,000 times, and over ten times lower in 2.", "DFT refines only the potential's lowest saddle for a stage, unless that fails. "], "molecules": {"Ga(C2H5)2(OH)": {"spin": "singlet", "reacting_bonds": ["Ga–C 1.97 Å, order 1.02"], "charges_e": ["Ga +0.54"], "dipole_D": 1.93, "symmetry_number": 1}, "H2O": {"spin": "singlet", "reacting_bonds": ["H–O 0.96 Å, order 1.00"], "dipole_D": 2.05, "symmetry_number": 2}, "Ga(C2H5)(OH)2": {"spin": "singlet", "reacting_bonds": ["Ga–O 1.80 Å, order 1.10"], "charges_e": ["Ga +0.60"], "dipole_D": 2.42, "symmetry_number": 1}, "C2H6": {"spin": "singlet", "reacting_bonds": ["H–C 1.10 Å, order 0.98"], "dipole_D": 0.0, "symmetry_number": 6}}, "reaction_enthalpy_at_298_K_kJ_mol": {"ωB97M-V": -81.6, "PW6B95-D3(BJ)": -85.1, "PBE0-D3(BJ)": -78.6, "r²SCAN-D4": -87.1, "CCSD(T)": -80.1, "range": "8.5 kJ/mol, 10% of their mean size", "signs": "agree"}, "of_which_zero_point_kJ_mol": 6.2, "reaction_entropy_at_298_K_J_mol_K": -1.8, "ωB97M-V_reaction_free_energy_at_1_bar_kJ_mol": {"100 °C": -81.4, "200 °C": -81.7, "300 °C": -82.0, "400 °C": -82.3}, "paths": [{"whole_spin": "singlet", "tries": 208, "path": "The lowest found. A lower one may exist.", "stages": [{"saddle_between": "the reactants' complex and the products' complex, by descents on the potential, whose saddle is like this one", "imaginary_mode_cm-1": "1410i", "enthalpy_over_the_free_reactants_at_298_K_kJ_mol": {"ωB97M-V": 51.3, "PW6B95-D3(BJ)": 52.9, "PBE0-D3(BJ)": 43.3, "r²SCAN-D4": 32.5, "CCSD(T)": 54.1, "range": "21.6 kJ/mol, 46% of their mean size", "signs": "agree"}, "of_which_zero_point_kJ_mol": -1.4, "entropy_at_298_K_J_mol_K": -153.8, "parting": ["Ga–C 2.18 Å, order 0.56", "H–O 1.24 Å, order 0.46"], "forming": ["Ga–O 1.99 Å, order 0.60", "H–C 1.44 Å, order 0.40"], "other_bonds_between_the_two": ["Ga–H 1.83 Å, order 0.13"], "charge_on_the_first_reactants_atoms_e": 0.04, "structure_Å": "Ga 0.00 0.00 0.00; C -0.64 0.59 -2.00; H -0.01 0.93 -2.85; H -0.92 1.55 -1.52; C -1.88 -0.15 -2.51; H -1.60 -1.11 -2.99; H -2.57 -0.39 -1.69; H -2.44 0.43 -3.26; C -1.34 -1.01 1.02; H -1.04 -0.99 2.08; H -2.30 -0.47 0.96; C -1.48 -2.45 0.52; H -1.80 -2.49 -0.53; H -2.23 -3.01 1.11; H -0.53 -3.00 0.58; O 1.06 1.34 0.59; H 0.97 1.54 1.53; O 1.20 -1.09 -1.15; H 0.45 -0.31 -1.75; H 2.11 -0.75 -1.13"}], "lowest_complexes_found": [{"what": "the reactants' complex", "enthalpy_over_the_free_reactants_at_298_K_kJ_mol": {"ωB97M-V": -53.0, "PW6B95-D3(BJ)": -48.2, "PBE0-D3(BJ)": -50.5, "r²SCAN-D4": -55.4, "range": "7.2 kJ/mol, 14% of their mean size", "signs": "agree"}, "entropy_at_298_K_J_mol_K": -137.4, "parting": ["Ga–C 1.97 Å, order 1.00", "H–O 0.97 Å, order 0.96"], "forming": ["Ga–O 2.21 Å, order 0.34", "H–C 3.13 Å, order 0.00"], "charge_on_the_first_reactants_atoms_e": -0.14}]}], "rates": {"°C": [100, 200, 300, 400], "log10_rate_constant_cm3_per_molecule_and_s": {"ωB97M-V": [-21.0, -19.5, -18.5, -17.7], "PW6B95-D3(BJ)": [-21.2, -19.7, -18.6, -17.8], "PBE0-D3(BJ)": [-19.9, -18.6, -17.7, -17.0], "r²SCAN-D4": [-18.4, -17.4, -16.7, -16.2], "CCSD(T)": [-21.3, -19.8, -18.7, -17.9], "range": [2.9, 2.4, 2.0, 1.7]}, "ωB97M-V_log10_chance_per_collision": [-11.7, -10.3, -9.3, -8.5], "ωB97M-V_limited_at_300_°C_by": "a saddle", "ωB97M-V_tunnelling_factor_at_the_highest_saddle": [4.5, 2.4, 1.8, 1.5]}, "run_times": ["search over shapes, conformers and spins, with the learned potential OrbMol-v2, 4 runs (3 to 17 atoms): 12 to 59 s each on 4 vCPUs (AMD EPYC, Intel Xeon).", "ωB97X-D3(BJ) relaxations and vibrations, and single points in four functionals, in PySCF, 2 runs (12 to 17 atoms): 321 to 2,551 s each on 8 vCPUs (AMD EPYC).", "ωB97X-D3(BJ) relaxations and vibrations, and single points in four functionals, in PySCF, 2 runs (3 to 8 atoms): 18 to 34 s each on 4 vCPUs (AMD EPYC).", "search for a reaction's path, with the learned potential OrbMol-v2, 2 runs (20 atoms): 378 to 448 s each on 16 vCPUs (AMD EPYC, Intel Xeon).", "ωB97X-D3(BJ) saddle search and vibrations, and single points in four functionals, in PySCF (20 atoms): 1,150 s on 8 vCPUs (AMD EPYC).", "ωB97X-D3(BJ) relaxation of a complex, its vibrations, and single points in four functionals, in PySCF (20 atoms): 1,158 s on 8 vCPUs (AMD EPYC).", "CCSD(T) in a triple-zeta basis, and MP2 in that and a quadruple-zeta one, in PySCF (20 atoms): 2,100 s on 32 vCPUs (AMD EPYC).", "CCSD(T) in a triple-zeta basis, and MP2 in that and a quadruple-zeta one, in PySCF, 2 runs (12 to 17 atoms): 792 to 2,551 s each on 16 vCPUs (AMD EPYC).", "CCSD(T) in a triple-zeta basis, and MP2 in that and a quadruple-zeta one, in PySCF, 2 runs (3 to 8 atoms): 5 to 32 s each on 4 vCPUs (AMD EPYC, Intel Xeon)."]}